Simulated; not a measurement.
{"material": "I4₁/a ZrGeO₄(001) on P-3m1 La₂O₂S(0001)", "family": "junctions of semiconductors and insulators", "design": {"substrate": "La2O2S", "film": "ZrGeO4", "fit": 1}, "method": "One abrupt interface between two stoichiometric slabs in vacuum, at 0 K, with the film strained to the substrate. Indices are on the axes of each space group's standard setting. Each crystal was relaxed beforehand in r²SCAN+rVV10 in VASP. The learned potential PET-MAD ranked its faces and endings, and with D3 chose the arrangement, and but for magnetic metals and some other magnets set the film's thinning and inner displacements and each slab's far face, which DFT holds as they are. r²SCAN+rVV10 in our DFT code (PAW, 480 eV, dipole correction) relaxed up to 6 Å on each side of the interface, and the same atoms of each slab alone, for up to three pairs of endings. The values are those of the pair with the highest work of separation less the cost of its two cuts, which is the potential's less what the bare slabs gain in DFT. Band edges are those of the unstrained bulk crystals in HSE06, plus any spin–orbit shift from r²SCAN in VASP, lined up by the atoms' potentials in each slab's middle, and followed to the interface along any field there.", "check_against_measurements": {"summary": "The valence offsets were compared with published measurements on 103 pairs, whatever face was measured, and the conduction offsets on 40, many of them derived from measured gaps. They were 0.91 and 0.93 eV off (root mean square). Half of the valence offsets were within 0.38 eV, but 19 missed by over 1 eV, and the worst by 3.9 eV. Sorted afterwards, those with a face that is said to be made neutral by a partly filled plane, or with a warning of a field, did no better than predicting no change, and those with a gap of over 6 eV were about 1.2 eV off. The work and the dipole are unchecked. About a fifth of the library was added after this comparison: most of its magnets, ordered alloys and semimetals, every crystal of over 24 atoms, and those with Pr, Nd or a noble gas.", "properties": {"valence offset": {"bar": "missed, with a mean error in a change of 0.92 eV, against a bar of 0.35 and 1.76 for predicting no change", "least_change_taken_as_resolved": "0.95 eV"}, "conduction offset": {"bar": "missed, with a mean error in a change of 0.70 eV, against a bar of 0.35 and 1.42 for predicting no change", "least_change_taken_as_resolved": "0.95 eV"}}}, "known_limit": "Our DFT code often warns that a k-mesh, which is shifted off Γ, lacks the crystal's symmetry. For 107 bulk crystals with that warning, the HSE06 gaps were within 0.1 eV of VASP's. Its effect on the slabs is untested.", "warnings": ["Nothing tests how far the two crystals would react in time, or whether this interface could be grown. Other faces, endings or oxygen contents can give very different values."], "caution": "Some of these results are doubtful; see the notes after them.", "substrate": {"formula": "La2O2S", "space_group": "P-3m1", "lattice_lengths_A": [4.042, 4.042, 6.931], "face": "(0001)", "cells_in_the_ending": 1, "outer_planes_before_relaxing": "O, La at 0.6 Å, S at 2.6 Å", "on_the_relaxed_bare_face": "each element's outermost atom lies at a depth of 0.0 Å for O, 0.6 Å for La and 2.5 Å for S", "hse06_gap_eV": 4.08, "r2scan_rvv10_gap_without_spin_orbit_coupling_eV": 3.34, "spin_orbit_coupling_included": true, "bare_ionisation_energy_eV": 5.58, "bare_electron_affinity_eV": 1.49}, "film": {"formula": "ZrGeO4", "space_group": "I4_1/a", "lattice_lengths_A": [4.869, 4.869, 10.553], "face": "(001)", "cells_in_the_ending": 1, "outer_planes_before_relaxing": "O₂, ZrGe at 0.9 Å, O₂ at 1.7 Å, O₂ at 2.6 Å", "on_the_relaxed_bare_face": "each element's outermost atom lies at a depth of 0.0 Å for O, 0.8 Å for Ge and 1.0 Å for Zr", "note": "The lattice lengths are the unstrained crystal's, and the bare levels the strained film's.", "hse06_gap_eV": 5.82, "r2scan_rvv10_gap_without_spin_orbit_coupling_eV": 4.63, "spin_orbit_coupling_included": true, "bare_ionisation_energy_eV": 8.86, "bare_electron_affinity_eV": 3.04}, "fit": "3 cells of ZrGeO₄(001) on 5 of La₂O₂S(0001), with [110] along [1-100], in 70.8 Å² and 201 atoms; the film is strained by +1.7% and −2.1% in the plane and +0.3% along its normal", "values": {"valence_offset_eV": -2.18, "conduction_offset_eV": -0.44, "work_of_separation_J_per_m2": 0.88, "shortest_distance_across_A": 1.96, "interface_dipole_eV": 1.1, "alignment": "staggered (type II), with the lower conduction edge in ZrGeO₄ and the higher valence edge in La₂O₂S"}, "standard_errors": {}, "definitions": {"valence_offset_eV": "The film's valence edge less the substrate's.", "conduction_offset_eV": "The film's conduction edge less the substrate's.", "work_of_separation_J_per_m2": "The energy to part the interface into two relaxed slabs, with the film still strained.", "shortest_distance_across_A": "The shortest distance between an atom of the substrate and one of the film.", "interface_dipole_eV": "How far joining raises the film's levels against the substrate's, from where a common vacuum level puts them."}, "search": ["the learned potential PET-MAD, with D3's dispersion, relaxed 32 placings, and has a work of separation of 1.08 J/m² for this one", "La₂O₂S ends, before relaxing and in one cell of its face, in O, La at 0.6 Å, S at 2.6 Å", "ZrGeO₄ ends, before relaxing and in one cell of its face, in O₂, ZrGe at 0.9 Å, O₂ at 1.7 Å, O₂ at 2.6 Å"], "other_endings": [], "bonding": "shortest distance across 1.96 Å (Zr–O, the film's atom first); contacts within 1.17 times their covalent radii and 0.7 Å of both atoms' shortest: Zr–O 1.4 per nm² at 1.96 Å, O–La 7.1 per nm² at 2.46–2.91 Å", "structure": {"cell_A": [[0.0, 7.002, 0.0], [-10.106, -3.501, 0.0], [0.0, 0.0, 51.84]], "symbols": "O La S La O O La S La O O La S La O O La S La O O La S La O O La S La O O La S La O O La S La O O La S La O O La S La O O La S La O O La S La O O La S La O O La S La O O La S La O O O Zr Ge O O O O Zr Ge O O O O Zr Ge O O O O Zr Ge O O O O Zr Ge O O O O Zr Ge O O O O Zr Ge O O O O Zr Ge O O O O Zr Ge O O O O Zr Ge O O O O Zr Ge O O O O Zr Ge O O O O Zr Ge O O O O Zr Ge O O O O Zr Ge O O O O Zr Ge O O O O Zr Ge O O O O Zr Ge O O O O Zr Ge O O O O Zr Ge O O O O Zr Ge O O", "substrate_atoms": 75, "positions_from_the_learned_potential_A": [[-8.09, 2.33, 6.68], [-6.07, 1.16, 7.25], [-8.09, 0.0, 9.22], [-8.09, 2.33, 11.17], [-6.06, 1.17, 11.81], [-8.08, 2.33, 13.59], [-6.06, 1.17, 14.22], [-8.08, 0.0, 16.16], [-8.08, 2.33, 18.1], [-6.06, 1.17, 18.74], [-8.08, 2.33, 20.52], [-6.05, 1.18, 21.18], [-8.07, 0.03, 23.03], [-8.21, 2.42, 25.04], [-6.36, 1.28, 25.55], [-4.05, 2.33, 6.68], [-2.03, 1.16, 7.25], [-4.05, 0.0, 9.22], [-4.05, 2.33, 11.17], [-2.02, 1.17, 11.81], [-4.04, 2.33, 13.59], [-2.02, 1.17, 14.22], [-4.04, 0.0, 16.16], [-4.04, 2.33, 18.1], [-2.02, 1.17, 18.74], [-4.04, 2.33, 20.52], [-2.03, 1.17, 21.19], [-4.01, 0.02, 23.06], [-4.32, 2.28, 25.16], [-3.71, 0.28, 26.37], [-6.07, -1.17, 6.68], [-4.05, 4.66, 7.25], [-6.07, 3.5, 9.22], [-6.07, -1.17, 11.17], [-4.04, 4.67, 11.81], [-6.06, -1.17, 13.59], [-4.04, 4.67, 14.22], [-6.06, 3.5, 16.16], [-6.06, -1.17, 18.1], [-4.04, 4.67, 18.74], [-6.06, -1.17, 20.52], [-4.05, 4.66, 21.2], [-6.07, 3.51, 23.03], [-5.87, -1.07, 25.18], [-3.97, 4.54, 25.5], [-0.01, 2.33, 6.68], [-8.09, -2.34, 7.25], [-0.0, 0.0, 9.22], [-0.01, 2.33, 11.17], [-8.08, -2.33, 11.81], [-0.0, 2.33, 13.59], [-8.08, -2.33, 14.22], [0.0, 0.0, 16.16], [-0.0, 2.33, 18.1], [-8.08, -2.33, 18.74], [-0.0, 2.33, 20.52], [-8.08, -2.33, 21.18], [-0.08, 0.06, 23.14], [-9.75, -1.05, 25.01], [-7.89, -2.26, 25.49], [-2.03, 5.83, 6.68], [-0.01, 4.66, 7.25], [-2.03, 3.5, 9.22], [-2.03, 5.83, 11.17], [-0.0, 4.67, 11.81], [-2.02, 5.83, 13.59], [-0.0, 4.67, 14.22], [-2.02, 3.5, 16.16], [-2.02, 5.83, 18.1], [-0.0, 4.67, 18.74], [-2.02, 5.83, 20.52], [-0.02, 4.66, 21.18], [-1.99, 3.41, 23.12], [-2.09, 5.66, 25.13], [-0.04, 4.58, 25.54], [-7.12, 1.39, 45.16], [-6.85, -2.34, 45.16], [-6.98, -0.47, 44.21], [-6.98, 3.03, 44.45], [-8.88, -0.75, 43.48], [-5.09, -0.2, 43.48], [-6.78, -1.87, 42.47], [-7.18, 0.93, 42.47], [-5.3, 1.28, 41.65], [-8.67, 1.28, 41.58], [-4.99, -0.67, 40.78], [-8.98, -0.27, 40.78], [-7.3, -2.02, 39.86], [-6.67, 1.07, 39.87], [-6.98, 3.03, 38.98], [-6.98, -0.47, 39.04], [-5.52, -0.81, 38.12], [-8.45, -0.14, 38.12], [-6.76, 1.61, 37.22], [-7.2, 4.44, 37.22], [-5.3, 4.78, 36.35], [-8.66, -2.22, 36.29], [-8.36, -0.68, 35.47], [-5.61, -0.27, 35.47], [-7.3, 1.48, 34.57], [-6.67, 4.57, 34.58], [-6.98, -0.47, 33.69], [-6.98, 3.03, 33.75], [-8.89, -0.81, 32.83], [-5.08, -0.14, 32.83], [-6.76, -1.88, 31.92], [-7.18, 0.93, 31.9], [-5.28, 1.26, 31.08], [-8.67, 1.27, 31.05], [-4.99, -0.65, 30.18], [-8.95, -0.28, 30.22], [-7.34, -2.07, 29.3], [-6.73, 1.05, 29.18], [-6.9, 3.01, 28.55], [-7.12, -0.53, 28.44], [-5.66, -0.93, 27.59], [-8.65, -0.37, 27.53], [-3.75, 4.9, 45.16], [-3.48, 1.16, 45.16], [-3.61, 3.03, 44.21], [-3.61, -0.48, 44.45], [-5.51, 2.75, 43.48], [-1.72, 3.3, 43.48], [-3.41, 1.63, 42.47], [-3.81, 4.43, 42.47], [-1.93, 4.78, 41.65], [-5.3, 4.78, 41.58], [-1.62, 2.83, 40.78], [-5.61, 3.23, 40.78], [-3.93, 1.48, 39.86], [-3.3, 4.57, 39.87], [-3.61, -0.47, 38.98], [-3.61, 3.03, 39.04], [-2.15, 2.69, 38.12], [-5.08, 3.37, 38.12], [-3.39, 5.11, 37.22], [-3.83, 0.94, 37.22], [-1.93, 1.28, 36.35], [-5.3, 1.28, 36.29], [-4.99, 2.82, 35.47], [-2.24, 3.23, 35.47], [-3.93, 4.98, 34.57], [-3.3, 1.07, 34.58], [-3.61, 3.03, 33.69], [-3.61, -0.47, 33.75], [-5.52, 2.69, 32.83], [-1.71, 3.37, 32.83], [-3.41, 1.61, 31.9], [-3.81, 4.44, 31.87], [-1.94, 4.83, 31.06], [-5.29, 4.82, 31.01], [-1.66, 2.84, 30.22], [-5.57, 3.24, 30.21], [-3.83, 1.5, 29.2], [-3.32, 4.63, 29.09], [-3.65, -0.37, 28.25], [-3.56, 3.06, 28.35], [-2.03, 2.85, 27.43], [-5.13, 3.06, 27.5], [-0.38, 1.39, 45.16], [-0.11, 4.66, 45.16], [-0.25, 6.53, 44.21], [-0.25, 3.03, 44.45], [-2.14, 6.25, 43.48], [-8.45, 3.3, 43.48], [-0.05, 5.13, 42.47], [-0.45, 0.93, 42.47], [-8.67, -2.22, 41.65], [-1.93, 1.28, 41.58], [-8.36, 2.83, 40.78], [-2.24, -0.27, 40.78], [-0.56, 4.98, 39.86], [-10.04, -2.43, 39.87], [-0.24, 3.03, 38.98], [-0.24, 6.53, 39.04], [-8.89, 2.69, 38.12], [-1.71, -0.14, 38.12], [-0.02, 1.61, 37.22], [-0.46, 4.44, 37.22], [-8.67, 1.28, 36.35], [-1.93, 4.78, 36.29], [-1.62, 6.32, 35.47], [-8.98, 3.23, 35.47], [-0.56, 1.48, 34.57], [-10.04, 1.07, 34.58], [-0.24, 6.53, 33.69], [-0.24, 3.03, 33.75], [-2.15, 6.19, 32.83], [-8.45, 3.37, 32.83], [-0.05, 5.12, 31.92], [-0.46, 0.93, 31.89], [-8.66, -2.25, 31.1], [-1.94, 1.25, 31.0], [-8.36, 2.8, 30.22], [-2.22, -0.27, 30.14], [-0.46, 4.98, 29.26], [-10.08, -2.43, 29.19], [-0.3, 3.04, 28.57], [-0.14, 6.49, 28.38], [-8.68, 2.82, 27.54], [-1.56, -0.41, 27.4]], "relaxed_positions_A": [[-8.09, 2.33, 6.68], [-6.07, 1.16, 7.25], [-8.09, 0.0, 9.22], [-8.09, 2.33, 11.17], [-6.06, 1.17, 11.81], [-8.08, 2.33, 13.59], [-6.06, 1.17, 14.22], [-8.08, 0.0, 16.16], [-8.08, 2.33, 18.1], [-6.06, 1.17, 18.74], [-8.08, 2.33, 20.52], [-6.05, 1.18, 21.15], [-8.06, 0.04, 23.05], [-8.2, 2.41, 25.01], [-6.36, 1.29, 25.61], [-4.05, 2.33, 6.68], [-2.03, 1.16, 7.25], [-4.05, 0.0, 9.22], [-4.05, 2.33, 11.17], [-2.02, 1.17, 11.81], [-4.04, 2.33, 13.59], [-2.02, 1.17, 14.22], [-4.04, 0.0, 16.16], [-4.04, 2.33, 18.1], [-2.02, 1.17, 18.74], [-4.04, 2.33, 20.52], [-2.03, 1.17, 21.16], [-4.01, 0.02, 23.08], [-4.31, 2.3, 25.12], [-3.67, 0.35, 26.38], [-6.07, -1.17, 6.68], [-4.05, 4.66, 7.25], [-6.07, 3.5, 9.22], [-6.07, -1.17, 11.17], [-4.04, 4.67, 11.81], [-6.06, -1.17, 13.59], [-4.04, 4.67, 14.22], [-6.06, 3.5, 16.16], [-6.06, -1.17, 18.1], [-4.04, 4.67, 18.74], [-6.06, -1.17, 20.52], [-4.04, 4.66, 21.17], [-6.07, 3.52, 23.06], [-5.9, -1.07, 25.13], [-3.96, 4.57, 25.58], [-0.01, 2.33, 6.68], [-8.09, -2.34, 7.25], [-0.0, 0.0, 9.22], [-0.01, 2.33, 11.17], [-8.08, -2.33, 11.81], [0.0, 2.33, 13.59], [-8.08, -2.33, 14.22], [0.0, 0.0, 16.16], [0.0, 2.33, 18.1], [-8.08, -2.33, 18.74], [0.0, 2.33, 20.52], [-8.08, -2.33, 21.15], [-0.09, 0.05, 23.15], [-9.77, -1.05, 24.96], [-7.91, -2.26, 25.51], [-2.03, 5.83, 6.68], [-0.01, 4.66, 7.25], [-2.03, 3.5, 9.22], [-2.03, 5.83, 11.17], [0.0, 4.67, 11.81], [-2.02, 5.83, 13.59], [0.0, 4.67, 14.22], [-2.02, 3.5, 16.16], [-2.02, 5.83, 18.1], [0.0, 4.67, 18.74], [-2.02, 5.83, 20.52], [-0.01, 4.66, 21.15], [-2.0, 3.39, 23.16], [-2.08, 5.66, 25.09], [-0.05, 4.57, 25.6], [-7.11, 1.38, 45.15], [-6.84, -2.35, 45.15], [-6.98, -0.49, 44.2], [-6.98, 3.01, 44.45], [-8.87, -0.76, 43.47], [-5.08, -0.21, 43.47], [-6.78, -1.88, 42.46], [-7.18, 0.92, 42.46], [-5.29, 1.27, 41.64], [-8.66, 1.27, 41.58], [-4.98, -0.68, 40.77], [-8.97, -0.28, 40.77], [-7.29, -2.03, 39.86], [-6.66, 1.06, 39.86], [-6.97, 3.02, 38.97], [-6.97, -0.48, 39.04], [-5.51, -0.82, 38.11], [-8.44, -0.15, 38.11], [-6.75, 1.6, 37.21], [-7.19, 4.43, 37.21], [-5.29, 4.77, 36.35], [-8.66, -2.23, 36.29], [-8.35, -0.69, 35.46], [-5.6, -0.28, 35.46], [-7.29, 1.47, 34.57], [-6.66, 4.56, 34.57], [-6.97, -0.48, 33.68], [-6.97, 3.02, 33.75], [-8.88, -0.82, 32.82], [-5.07, -0.15, 32.82], [-6.75, -1.9, 31.92], [-7.17, 0.92, 31.91], [-5.27, 1.24, 31.05], [-8.66, 1.26, 31.03], [-4.99, -0.66, 30.19], [-8.94, -0.3, 30.23], [-7.29, -2.08, 29.3], [-6.72, 1.03, 29.2], [-6.89, 2.99, 28.51], [-7.09, -0.54, 28.42], [-5.63, -0.93, 27.57], [-8.62, -0.38, 27.54], [-3.74, 4.88, 45.15], [-3.47, 1.15, 45.15], [-3.61, 3.02, 44.2], [-3.61, -0.49, 44.45], [-5.5, 2.74, 43.47], [-1.71, 3.29, 43.47], [-3.41, 1.62, 42.46], [-3.81, 4.42, 42.46], [-1.92, 4.77, 41.64], [-5.29, 4.77, 41.58], [-1.61, 2.82, 40.77], [-5.6, 3.22, 40.77], [-3.92, 1.47, 39.86], [-3.3, 4.56, 39.86], [-3.6, -0.48, 38.97], [-3.61, 3.02, 39.04], [-2.14, 2.68, 38.11], [-5.07, 3.36, 38.11], [-3.39, 5.1, 37.21], [-3.82, 0.93, 37.21], [-1.92, 1.27, 36.35], [-5.29, 1.27, 36.29], [-4.98, 2.81, 35.46], [-2.23, 3.22, 35.46], [-3.92, 4.97, 34.57], [-3.3, 1.06, 34.57], [-3.6, 3.02, 33.68], [-3.61, -0.48, 33.75], [-5.51, 2.68, 32.82], [-1.7, 3.36, 32.82], [-3.39, 1.6, 31.9], [-3.81, 4.43, 31.88], [-1.94, 4.82, 31.03], [-5.29, 4.8, 30.98], [-1.63, 2.84, 30.21], [-5.56, 3.21, 30.21], [-3.8, 1.49, 29.21], [-3.3, 4.61, 29.11], [-3.63, -0.37, 28.2], [-3.54, 3.04, 28.34], [-2.01, 2.83, 27.43], [-5.11, 3.06, 27.51], [-0.37, 1.38, 45.15], [-0.1, 4.65, 45.15], [-0.24, 6.52, 44.2], [-0.24, 3.01, 44.45], [-2.13, 6.24, 43.47], [-8.45, 3.29, 43.47], [-0.04, 5.12, 42.46], [-0.44, 0.92, 42.46], [-8.66, -2.23, 41.64], [-1.92, 1.27, 41.58], [-8.35, 2.82, 40.77], [-2.23, -0.28, 40.77], [-0.55, 4.97, 39.86], [-10.03, -2.44, 39.86], [-0.24, 3.02, 38.97], [-0.24, 6.52, 39.04], [-8.88, 2.68, 38.11], [-1.7, -0.15, 38.11], [-0.02, 1.6, 37.21], [-0.46, 4.43, 37.21], [-8.66, 1.27, 36.35], [-1.92, 4.77, 36.29], [-1.61, 6.31, 35.46], [-8.97, 3.22, 35.46], [-0.55, 1.47, 34.57], [-10.03, 1.06, 34.57], [-0.24, 6.52, 33.68], [-0.24, 3.02, 33.75], [-2.14, 6.18, 32.82], [-8.44, 3.36, 32.82], [-0.04, 5.11, 31.92], [-0.46, 0.93, 31.89], [-8.65, -2.26, 31.07], [-1.93, 1.25, 30.97], [-8.34, 2.8, 30.22], [-2.2, -0.28, 30.14], [-0.42, 4.97, 29.28], [-10.07, -2.44, 29.2], [-0.27, 3.05, 28.53], [-0.12, 6.48, 28.38], [-8.68, 2.8, 27.55], [-1.55, -0.43, 27.4]], "largest_force_eV_per_A": 0.036}, "notes_on_the_results": {"warnings": ["The joined cell has rearranged, moving an atom of O in La₂O₂S by 2.0 Å, and another search could end elsewhere."]}, "run_times": ["structure search with the learned potential PET-MAD and D3 (201 atoms): 589 s on 16 vCPUs (AMD EPYC).", "r²SCAN+rVV10 potentials and edges of a bulk crystal in our DFT code, 2 runs (5 to 12 atoms): 5 to 6 s each on 16 vCPUs (AMD EPYC).", "HSE06 band edges of a bulk crystal in our DFT code, 2 runs (5 to 12 atoms): 8 to 14 s each on 16 vCPUs (AMD EPYC).", "r²SCAN+rVV10 relaxation of a slab in our DFT code, 3 runs (75 to 201 atoms): 113 to 1,212 s each on 16 vCPUs (Intel Xeon).", "r²SCAN+rVV10 single point of a slab in our DFT code, 3 runs (75 to 201 atoms): 53 to 269 s each on 16 vCPUs (Intel Xeon)."]}